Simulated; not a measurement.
{"series": "Adsorption of AlMe2(OiPr) on β-Ga₂O₃(010)", "what_changes": "how the surface is ended", "about": "These values are gathered from the members' own records, and the series may have further members that aren't given here. A pair of members is compared in the methods that have both. The methods disagree on it if two put it in opposite orders, each by more than any stated margin, and it's otherwise too close to tell if one is within that margin. Signs are counted likewise. A percentage is null where the mean size is within the margin. Agreement between methods doesn't show that they're right.", "quantities": [{"quantity": "adsorption energy, in eV", "methods_and_checks": ["Plane-wave PAW DFT, with one adsorbate in a periodic slab's cell. A learned potential proposed the poses, r²SCAN+rVV10 relaxed the best, and the other functionals took its lowest structure, which they relaxed again on metals and left as it was elsewhere, so another form may be lower in them. Each value is for the lowest structure found in which the adsorbate stays whole, counted from the clean slab and the free adsorbate, and is negative for binding. A member that reacted in every start, or in effect in its lowest structure, is missing. Reactions weren't searched for and no barrier was calculated, so a member with no remark on a lower product may be only metastable too. Members can also differ in their cell, as each one's coverage shows, and unlike surfaces in their slab's thickness and in how fully they're ended."], "members": [{"member": "bare β-Ga₂O₃(010)", "note": "0.7 per nm²; Al bonded to the surface's O at 1.78 Å; counted from a metastable form of the clean slab; counted from the monomer, though its vapour can be largely dimers; the search also met a lower product of a reaction, at -6.47 eV in r²SCAN+rVV10; its class is unchecked against measurements", "r²SCAN+rVV10": -4.34, "rev-vdW-DF2": -3.79, "RPBE-D3": -3.52, "HSE06-D3": -4.34, "ωB97M-V": -4.36}, {"member": "fluorinated β-Ga₂O₃(010), with 2.9 terminal F and 8.7 bridging F per nm²", "note": "0.7 per nm²; Al bonded to the surface's F at 1.79 Å, with 1 Ga–F bond of the slab opened; counted from a metastable form of the clean slab; counted from the monomer, though its vapour can be largely dimers; the search also met a lower product of a reaction, at -4.27 eV in r²SCAN+rVV10; its class is unchecked against measurements", "r²SCAN+rVV10": -3.36, "rev-vdW-DF2": -2.79, "RPBE-D3": -2.44, "HSE06-D3": -3.13, "ωB97M-V": -3.3}, {"member": "hydroxylated β-Ga₂O₃(010), with 5.8 terminal OH and 5.8 bridging OH per nm²", "note": "0.7 per nm²; Al bonded to the surface's O at 1.86 Å, with 1 Ga–O bond of the slab opened; counted from a metastable form of the clean slab; counted from the monomer, though its vapour can be largely dimers; its class is unchecked against measurements", "r²SCAN+rVV10": -2.23, "rev-vdW-DF2": -1.85, "RPBE-D3": -1.79, "HSE06-D3": -2.1, "ωB97M-V": -2.21}], "agreement": {"margin": 0.05, "all methods": {"on_each_member's_sign": {"agree": 3, "disagree": 0}, "on_each_pair's_order": {"agree": 3, "disagree": 0}}, "rev-vdW-DF2 against r²SCAN+rVV10": {"on_each_member's_sign": {"agree": 3, "disagree": 0}, "on_each_pair's_order": {"agree": 3, "disagree": 0}, "mean_difference": 0.5, "mean_absolute_difference_as_percent_of_the_mean_size": 15.1, "mean_absolute_difference_in_changes_between_members_as_percent_of_their_mean_size": 9.0}, "RPBE-D3 against r²SCAN+rVV10": {"on_each_member's_sign": {"agree": 3, "disagree": 0}, "on_each_pair's_order": {"agree": 3, "disagree": 0}, "mean_difference": 0.727, "mean_absolute_difference_as_percent_of_the_mean_size": 22.0, "mean_absolute_difference_in_changes_between_members_as_percent_of_their_mean_size": 22.7}, "HSE06-D3 against r²SCAN+rVV10": {"on_each_member's_sign": {"agree": 3, "disagree": 0}, "on_each_pair's_order": {"agree": 3, "disagree": 0}, "mean_difference": 0.12, "mean_absolute_difference_as_percent_of_the_mean_size": 3.6, "mean_absolute_difference_in_changes_between_members_as_percent_of_their_mean_size": 10.9}, "ωB97M-V against r²SCAN+rVV10": {"on_each_member's_sign": {"agree": 3, "disagree": 0}, "on_each_pair's_order": {"agree": 3, "disagree": 0}, "mean_difference": 0.02, "mean_absolute_difference_as_percent_of_the_mean_size": 1.0, "mean_absolute_difference_in_changes_between_members_as_percent_of_their_mean_size": 3.8}}}]}